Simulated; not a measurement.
{"reaction": "Ta((CH3)3CN)(N(CH3)2)3 + SiH4 → Ta((CH3)3CN)(N(CH3)2)2(SiH3) + HN(CH3)2", "what": "Silylation in the gas: the SiH3 of SiH4 takes the place of N(CH3)2 on Ta, and that leaves with its H.", "abbreviations": {"(CH3)3CN": "tert-butylimido, bound by N"}, "about": "One reaction of two uncharged molecules in the gas. The first is a precursor for atomic layer or chemical vapour deposition, a fragment of one or the product of its earlier exchanges, and the other a co-reactant, etchant, by-product or radical that it may meet. Such reactions run where doses overlap, and are only analogues of those on a surface. The reaction was listed by rule, so the same pair may react faster in another way, and its molecules may never have been made. Each is taken as a monomer, though some, such as BH3 and many of Al's, dimerise. Formulas show which atoms are joined, and no multiple bonds.", "method": {"program": "PySCF 2.15.1, in Gaussian basis sets with density fitting. Elements beyond Kr have scalar-relativistic core potentials, and lighter ones no relativity.", "search": "The learned potential OrbMol-v2 searched each molecule's shapes, conformers and spins. It sought the path from random guesses with the bonds half made, and by drawing the free molecules together, and followed each saddle down on both sides. Isomers of one complex are taken to interconvert freely.", "structures": "The lowest few forms of each molecule and the lowest path's saddles were relaxed in ωB97X-D3(BJ), in def2-TZVP with def2-SVP on C and H. So were that path's intermediates, and the reactants' complex and the deepest one where the potential binds them by over 34 kJ/mol, in one whole spin. That functional also gave the harmonic vibrations (by finite differences), the dipoles, the Mayer bond orders and the Hirshfeld charges, whose free atoms are spherical, spin-restricted Hartree–Fock ones.", "energies": "Single points on those structures in def2-TZVPD, with no counterpoise correction. ωB97M-V is the main method, and each molecule has the spin that is lowest in it. Open shells are unrestricted, and so is a singlet saddle, pair's complex or molecule with a partly filled d shell, where ωB97X-D3(BJ) finds that lower. Those states were tested for stability only in that functional, from which the others start. The d⁰ molecules of Cr, Ru and Os were tested too, unless a doubt says otherwise, but are taken as open shells only where all four functionals prefer that by 8 kJ/mol or more, since exact exchange favours it. Other singlet molecules are restricted and untested. r²SCAN has no exact exchange, and usually puts barriers too low. Spin–orbit coupling is left out, but for the levels of free O, OH and halogen atoms, which are from separate first-order PBE0 runs in our DFT code.", "thermal_terms": "Ideal gases at 1 bar, of rigid rotors with unscaled harmonic vibrations, each in one conformer. The entropy of modes under about 100 cm⁻¹ is damped by Grimme's formula. All the methods share these terms.", "rates": "Transition-state theory from the free reactants over each saddle, with Eckart's tunnelling. That is in series with their meeting, as hard spheres 5 Å across, and with the products' parting, by detailed balance with such a meeting (or for a single product, with its falling apart at kT/h). They're forward rates, in the limit of high pressure, with any complex in a steady state. An error of 10 kJ/mol changes one eightfold at 300 °C. The shared entropies' error can be tenfold too, and isn't in the spread."}, "known_errors": ["Against measurements on small molecules, ωB97M-V missed three of our five marks. Its reaction enthalpies are off by 7 kJ/mol on average (8%) in 27 cases with no transition metal, which passed, and by 20 (24%) in 14 with one, which missed. Its 16 rates of abstraction are off threefold on average, which passed. Its 12 other rates are off twentyfold, and their changes between like cases by 106%, which missed. The worst are its only two of transition metals: Ti(NMe2)4 with NH3 is ten million times too slow, for no known reason, and Fe(CO)4 with H2, which changes spin, 20,000 times too fast. Its 20 activation energies are off by 7 kJ/mol (42%), which missed. In that order CCSD(T), which lacks that Ti case, is off by 6%, 16%, elevenfold, eightfold and 21%. Four more cases have no calculated rate. Nearly all the rates are of silanes and germanes, and none is of Mo, W, Ru, Rh or Ir, nor of an exchange between centres, a silylation, an addition to an oxo or a transfer of O.", "In 47 random cases with a rate, most of them small, a separate search from other random starts gave one over ten times higher in 1 (2%), by 300,000 times, and over ten times lower in 2.", "DFT refines only the potential's lowest saddle for a stage, unless that fails. "], "molecules": {"Ta((CH3)3CN)(N(CH3)2)3": {"spin": "singlet", "reacting_bonds": ["Ta–N 2.00 Å, order 1.06"], "charges_e": ["Ta +0.67"], "dipole_D": 1.52, "symmetry_number": 3}, "SiH4": {"spin": "singlet", "reacting_bonds": ["H–Si 1.48 Å, order 0.96"], "dipole_D": 0.0, "symmetry_number": 12}, "Ta((CH3)3CN)(N(CH3)2)2(SiH3)": {"spin": "singlet", "reacting_bonds": ["Ta–Si 2.63 Å, order 0.94"], "charges_e": ["Ta +0.56"], "dipole_D": 3.64, "symmetry_number": 1}, "HN(CH3)2": {"spin": "singlet", "reacting_bonds": ["H–N 1.01 Å, order 0.98"], "dipole_D": 1.07, "symmetry_number": 1}}, "reaction_enthalpy_at_298_K_kJ_mol": {"ωB97M-V": 80.6, "PW6B95-D3(BJ)": 76.6, "PBE0-D3(BJ)": 67.2, "r²SCAN-D4": 78.3, "range": "13.4 kJ/mol, 18% of their mean size", "signs": "agree"}, "of_which_zero_point_kJ_mol": 10.3, "reaction_entropy_at_298_K_J_mol_K": 49.8, "ωB97M-V_reaction_free_energy_at_1_bar_kJ_mol": {"100 °C": 62.1, "200 °C": 57.2, "300 °C": 52.4, "400 °C": 47.6}, "paths": [{"whole_spin": "singlet", "tries": 224, "path": "The lowest found. A lower one may exist.", "stages": [{"imaginary_mode_cm-1": "830i", "enthalpy_over_the_free_reactants_at_298_K_kJ_mol": {"ωB97M-V": 123.5, "PW6B95-D3(BJ)": 119.6, "PBE0-D3(BJ)": 100.1, "r²SCAN-D4": 107.4, "range": "23.4 kJ/mol, 21% of their mean size", "signs": "agree"}, "of_which_zero_point_kJ_mol": -0.6, "entropy_at_298_K_J_mol_K": -127.8, "parting": ["Ta–N 2.13 Å, order 0.64", "H–Si 1.96 Å, order 0.61"], "forming": ["Ta–Si 3.96 Å, order 0.17", "H–N 1.23 Å, order 0.44"], "charge_on_the_first_reactants_atoms_e": 0.37, "structure_Å": "Ta 0.00 0.00 0.00; C -1.23 1.92 3.27; H -0.74 2.79 2.81; H -0.46 1.28 3.72; H -1.90 2.28 4.07; C -2.02 1.13 2.21; C -2.71 -0.08 2.87; H -1.96 -0.74 3.34; H -3.25 -0.67 2.11; H -3.42 0.24 3.64; C -3.08 2.04 1.57; H -2.59 2.87 1.03; H -3.69 1.47 0.84; H -3.76 2.46 2.33; N -1.12 0.65 1.19; C -0.19 -0.31 -2.94; H 0.02 0.54 -3.61; H 0.77 -0.79 -2.67; H -0.77 -1.07 -3.50; N -0.92 0.12 -1.75; C -2.22 0.67 -2.08; H -2.12 1.53 -2.77; H -2.73 1.01 -1.17; H -2.86 -0.09 -2.57; C 0.85 -2.21 1.93; H 1.15 -3.26 2.07; H 0.15 -1.92 2.72; H 1.75 -1.58 2.00; N 0.25 -2.03 0.60; C -0.87 -2.93 0.35; H -0.57 -3.98 0.49; H -1.21 -2.81 -0.70; H -1.72 -2.71 1.01; C 2.69 0.97 -0.87; H 3.66 0.57 -0.53; H 2.36 0.33 -1.70; H 2.84 1.99 -1.27; N 1.71 0.97 0.21; C 2.12 1.84 1.31; H 1.37 1.83 2.11; H 2.25 2.88 0.96; H 3.09 1.51 1.73; Si 2.68 -2.56 -1.40; H 1.14 -2.28 -0.21; H 2.77 -1.91 -2.76; H 4.00 -2.16 -0.79; H 2.91 -4.01 -1.73"}], "lowest_complexes_found": [{"what": "the products' complex", "enthalpy_over_the_free_reactants_at_298_K_kJ_mol": {"ωB97M-V": 14.4, "PW6B95-D3(BJ)": 13.2, "PBE0-D3(BJ)": 4.1, "r²SCAN-D4": 16.4, "range": "12.3 kJ/mol, 102% of their mean size", "signs": "agree"}, "entropy_at_298_K_J_mol_K": -140.7, "parting": ["Ta–N 2.40 Å, order 0.34", "H–Si 2.90 Å, order 0.00"], "forming": ["Ta–Si 2.65 Å, order 0.93", "H–N 1.02 Å, order 0.94"], "charge_on_the_first_reactants_atoms_e": 0.13}]}], "rates": {"°C": [100, 200, 300, 400], "log10_rate_constant_cm3_per_molecule_and_s": {"ωB97M-V": [-30.2, -26.5, -24.0, -22.2], "PW6B95-D3(BJ)": [-29.7, -26.1, -23.7, -21.9], "PBE0-D3(BJ)": [-27.0, -23.9, -21.9, -20.4], "r²SCAN-D4": [-28.0, -24.7, -22.6, -21.0], "range": [3.2, 2.6, 2.1, 1.8]}, "ωB97M-V_log10_chance_per_collision": [-20.8, -17.2, -14.7, -13.0], "ωB97M-V_limited_at_300_°C_by": "a saddle", "ωB97M-V_tunnelling_factor_at_the_highest_saddle": [1.6, 1.3, 1.2, 1.2]}, "run_times": ["search over shapes, conformers and spins, with the learned potential OrbMol-v2, 2 runs (37 to 42 atoms): 159 to 234 s each on 16 vCPUs (AMD EPYC).", "ωB97X-D3(BJ) relaxations and vibrations, and single points in four functionals, in PySCF (42 atoms): 6,239 s on 32 vCPUs (AMD EPYC).", "search over shapes, conformers and spins, with the learned potential OrbMol-v2, 2 runs (5 to 10 atoms): 13 to 25 s each on 4 vCPUs (AMD EPYC, Intel Xeon).", "ωB97X-D3(BJ) relaxations and vibrations, and single points in four functionals, in PySCF, 2 runs (5 to 10 atoms): 24 to 95 s each on 4 vCPUs (AMD EPYC).", "ωB97X-D3(BJ) relaxations and vibrations, and single points in four functionals, in PySCF (37 atoms): 5,226 s on 16 vCPUs (Intel Xeon).", "search for a reaction's path, with the learned potential OrbMol-v2 (47 atoms): 2,747 s on 16 vCPUs (AMD EPYC).", "ωB97X-D3(BJ) saddle search and vibrations, and single points in four functionals, in PySCF (47 atoms): 6,672 s on 32 vCPUs (AMD EPYC).", "ωB97X-D3(BJ) relaxation of a complex, its vibrations, and single points in four functionals, in PySCF (47 atoms): 10,168 s on 32 vCPUs (AMD EPYC).", "search for a reaction's path, with the learned potential OrbMol-v2 (47 atoms): 2,777 s on 32 vCPUs (AMD EPYC)."]}